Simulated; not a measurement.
{"property": "segregation of a dopant, solute or vacancy to a planar fault", "host": "RuAl", "host_structure": "B2", "fault": "top of the slip by [0 0 1] on (1 1 0)", "guest": "Ti on a site of Al", "series": ["Guests on sites of Al at the top of the slip by [0 0 1] on (1 1 0) in B2 RuAl"], "definition": "A segregation energy is that of the cell with the guest at a site, less that with it at the reference, 9.5 Å from the fault's middle. A negative one means that the fault binds the guest. The crystal has slipped by 0.50 of the vector, where its energy is highest, so a negative one lowers the barrier to slip.", "method": "r²SCAN, with plane waves and PAW, in a fixed periodic cell of 120 sites, in which the faults lie 21 Å apart and the guest 8.4 Å from its images. The learned potential PET-MAD, which knows no charge, relaxed 15 starts, with the guest or its neighbours pushed off each site. r²SCAN relaxed every atom, from each ideal site, keeping each start's symmetry, with each atomic plane's centre held sideways. The plane waves faded out smoothly about a cutoff of 450 eV, with Gaussian smearing of 0.2 eV, and energies are taken to zero width. It was relaxed on 3×3×1 k-points, and its energy is on 9×8×3. The DFT code's search for lower electronic states ran on each final structure, on the coarser mesh, and included magnetic ones. PBEsol and RPBE repeated the main sites as single points on r²SCAN's structures, at 360 and 360 eV. The structures were scaled by 0.998 for PBEsol and 1.013 for RPBE, which brings the pure host to that functional's own volume. There is no spin–orbit coupling, and no vibration or temperature. Neighbours are listed out to 3.15 Å, or to 1.22 times the nearest one's distance if that is more.", "known_errors": "These segregation energies haven't been checked against measurements. Wider or longer cells, or denser k-meshes, moved the energies of ten substitutional solutes in nonmagnetic elemental metals by 0.005 eV (5%) on average, and at most by 0.02. Larger cells weren't tried in compounds. A search with three times the starts and no symmetry changed one of 13 cases drawn at random, none of them an interstitial, by over 0.01 eV. That was Ni in TiN, by 0.06, which can leave its site in several directions. A metal's expansion is an estimate, corrected by the finer mesh's stress and a guessed stiffness, and can differ by 0.05 Å from its relaxed structure's.", "doubts": ["Some of these results are doubtful; see the notes after them."], "segregation_energy_on_the_site_nearest_the_fault's_middle_eV": {"r2SCAN": 0.567, "PBEsol": 0.483, "RPBE": 0.479}, "agreement": "The methods agree on the sign. They span 0.088, or 17% of their mean size.", "lowest_site_near_the_fault": {"height_ang": -5.3, "segregation_energy_eV": {"r2SCAN": -0.019, "PBEsol": -0.016, "RPBE": -0.012}}, "sites": [{"height_ang": -1.22, "segregation_energy_eV": {"r2SCAN": 0.567, "PBEsol": 0.483, "RPBE": 0.479}, "r2SCAN": {"without_the_guest": {"neighbours_ang": "1 Ru at 2.441, 2 Ru at 2.470, 4 Ru at 2.602, 2 Al at 2.848, 2 Al at 2.983", "bader_charge_e": 1.98, "moment_muB": -0.01}, "neighbours_ang": "1 Ru at 2.461, 2 Ru at 2.486, 4 Ru at 2.619, 2 Al at 2.893, 2 Al at 3.000", "move_off_the_site_ang": 0.03, "bader_charge_e": 1.41, "moment_muB": -0.06, "segregation_on_the_coarser_mesh_eV": 0.569}}, {"height_ang": -3.13, "segregation_energy_eV": {"r2SCAN": 0.041, "PBEsol": 0.022, "RPBE": 0.016}, "r2SCAN": {"without_the_guest": {"neighbours_ang": "4 Ru at 2.584, 2 Ru at 2.595, 2 Ru at 2.675, 2 Al at 2.848, 2 Al at 2.983, 2 Al at 3.021", "bader_charge_e": 2.11, "moment_muB": -0.0}, "neighbours_ang": "2 Ru at 2.575, 4 Ru at 2.600, 2 Ru at 2.737, 2 Al at 2.892, 3 Al at 2.980, 1 Al at 2.984", "move_off_the_site_ang": 0.07, "bader_charge_e": 1.5, "moment_muB": -0.03, "segregation_on_the_coarser_mesh_eV": 0.018}}, {"height_ang": -5.3, "segregation_energy_eV": {"r2SCAN": -0.019, "PBEsol": -0.016, "RPBE": -0.012}, "r2SCAN": {"without_the_guest": {"neighbours_ang": "4 Ru at 2.580, 4 Ru at 2.584, 2 Al at 2.957, 2 Al at 2.983, 2 Al at 3.021", "bader_charge_e": 2.12, "moment_muB": 0.0}, "neighbours_ang": "2 Ru at 2.598, 4 Ru at 2.604, 2 Ru at 2.616, 2 Al at 2.952, 2 Al at 2.974, 2 Al at 3.024", "move_off_the_site_ang": 0.01, "bader_charge_e": 1.5, "moment_muB": -0.0, "segregation_on_the_coarser_mesh_eV": -0.053}}, {"height_ang": -7.37, "segregation_energy_eV": {"r2SCAN": -0.027}, "r2SCAN": {"without_the_guest": {"neighbours_ang": "6 Ru at 2.585, 2 Ru at 2.592, 2 Al at 2.957, 2 Al at 2.983, 2 Al at 3.002", "bader_charge_e": 2.11, "moment_muB": 0.0}, "neighbours_ang": "4 Ru at 2.606, 3 Ru at 2.612, 1 Ru at 2.616, 2 Al at 2.961, 2 Al at 2.976, 2 Al at 2.996", "move_off_the_site_ang": 0.01, "bader_charge_e": 1.5, "moment_muB": 0.01, "segregation_on_the_coarser_mesh_eV": -0.041}}, {"height_ang": -9.51, "role": "the reference", "stands_at_eV": 0.0, "r2SCAN": {"without_the_guest": {"neighbours_ang": "8 Ru at 2.582, 2 Al at 2.969, 2 Al at 2.983, 2 Al at 3.002", "bader_charge_e": 2.12, "moment_muB": -0.0}, "neighbours_ang": "2 Ru at 2.601, 4 Ru at 2.605, 2 Ru at 2.611, 2 Al at 2.971, 2 Al at 2.976, 2 Al at 2.995", "move_off_the_site_ang": 0.01, "bader_charge_e": 1.5, "moment_muB": 0.0}}], "clean_fault_r2SCAN": {"energy_mJ_per_m2": 1130, "expansion_along_the_normal_ang": 0.31, "volume_for_each_site_ang3": 13.47}, "perfect_crystal_r2SCAN": {"space_group": "Pm-3m (221)", "unstrained_cell_to_which_the_indices_refer": {"a_ang": 2.983, "b_ang": 2.983, "c_ang": 2.983, "alpha": 90.0, "beta": 90.0, "gamma": 90.0}, "bulk_modulus_at_fixed_shape_and_sites_GPa": 220}, "structures_r2SCAN": {"about": "The atoms are those nearest the guest, in Å from it, with z along the fault's normal.", "cell_ang": [[0.0, 8.438, 0.0], [-8.95, 0.0, 0.0], [-1.492, 0.0, 21.407]], "at_a_height_of_-1.22_ang": ["Ti 0.000 0.000 0.000", "Ru -0.006 0.000 2.461", "Ru 1.486 0.000 -1.991", "Ru -1.489 0.000 -1.993", "Ru 1.505 2.126 0.261", "Ru 1.505 -2.126 0.261", "Ru -1.508 2.126 0.259", "Ru -1.508 -2.126 0.259", "Al -0.002 2.127 -1.961", "Al -0.002 -2.127 -1.961", "Al 2.999 0.000 -0.031", "Al -3.001 0.000 -0.032", "Al 1.502 2.123 2.714", "Al 1.502 -2.123 2.714", "Al -1.504 2.125 2.713", "Al -1.504 -2.125 2.713", "Ru 2.966 0.000 2.405", "Ru -2.968 0.000 2.406", "Al -0.001 0.000 -4.121", "Al 2.991 2.113 -1.964", "Al 2.991 -2.113 -1.964", "Al -2.994 2.113 -1.964", "Al -2.994 -2.113 -1.964", "Al -0.002 4.219 -0.044"], "at_the_reference": ["Ti 0.000 0.000 0.000", "Ru 1.509 0.000 2.117", "Ru -1.511 0.000 2.117", "Ru -1.507 2.125 0.012", "Ru -1.507 -2.125 0.012", "Ru 1.507 2.125 0.012", "Ru 1.507 -2.125 0.012", "Ru -1.505 0.000 -2.132", "Ru 1.505 0.000 -2.134", "Al 0.000 2.110 -2.091", "Al 0.000 -2.110 -2.091", "Al 2.976 0.000 -0.012", "Al -2.977 0.000 -0.012", "Al -0.001 2.106 2.129", "Al -0.001 -2.106 2.129", "Al 0.000 0.000 4.207", "Al -0.001 4.219 -0.011", "Al 2.989 2.114 -2.099", "Al 2.989 -2.114 -2.099", "Al -2.990 2.114 -2.100", "Al -2.990 -2.114 -2.100", "Al -0.001 0.000 -4.241", "Al 2.989 2.116 2.139", "Al 2.989 -2.116 2.139", "Al -2.990 2.116 2.139", "Al -2.990 -2.116 2.139"]}, "notes_on_the_results": {"doubts": ["The two farthest sites differ by 0.027 eV, or 5% of the largest energy near the fault, so the reference is that uncertain.", "r²SCAN gave the host's atoms moments of up to 0.4 μB, though it isn't a magnet, and magnetised the fault even without a guest. It tends to overstate metals' magnetism.", "This is the straight path's top. Without a guest, a path that relaxes sideways is 9% lower in r²SCAN."]}, "run_times": ["r²SCAN relaxation of the perfect crystal, in the DFT code (2 atoms): 15 s on 8 vCPUs (AMD EPYC).", "r²SCAN single points of the perfect crystal, in the DFT code (20 atoms): 61 s on 8 vCPUs (AMD EPYC).", "r²SCAN relaxations and single points along a slip, in the DFT code (20 atoms): 681 s on 16 vCPUs (AMD EPYC).", "a search of a guest's sites and forms on the learned potential PET-MAD (120 atoms): 25 s on 16 vCPUs (Intel Xeon).", "r²SCAN runs of the wide cell without a guest, in the DFT code, 2 runs (120 atoms): 230 to 501 s each on 16 vCPUs (AMD EPYC 9755, Intel Xeon).", "r²SCAN relaxation and single point of a guest at one site, in the DFT code, 5 runs (120 atoms): 2,108 to 5,062 s each on 32 vCPUs (AMD EPYC, AMD EPYC 9755, Intel Xeon).", "PBEsol search for the perfect crystal's volume, in the DFT code (2 atoms): 6 s on 8 vCPUs (AMD EPYC).", "PBEsol single points on r²SCAN's structures, in the DFT code, 3 runs (120 atoms): 441 to 524 s each on 32 vCPUs (AMD EPYC 9755).", "PBEsol single points on r²SCAN's structures, in the DFT code (120 atoms): 29 s on one H100.", "RPBE search for the perfect crystal's volume, in the DFT code (2 atoms): 9 s on 8 vCPUs (AMD EPYC).", "RPBE single points on r²SCAN's structures, in the DFT code, 3 runs (120 atoms): 609 to 907 s each on 32 vCPUs (AMD EPYC 9755).", "RPBE single points on r²SCAN's structures, in the DFT code (120 atoms): 30 s on one H100."]}